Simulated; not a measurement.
{"title": "Diffusion of Au through Pd₂Si, as an interstitial", "series": ["Au in silicides, between the sites", "Guests in Pd₂Si, between the sites"], "method": "Plane-wave PAW DFT in our DFT code, in a neutral periodic cell of the ideal crystal, of fixed size, at 0 K, with no zero-point energy or spin–orbit coupling. The learned potentials PET-MAD-S 1.6 and PET-OMat-S 1.0 proposed starting structures, and give none of the values. r²SCAN relaxed them with quicker settings: a 2×2×2 k-mesh, a smearing of 0.2 eV, coarser grids, larger cores for a host's late metals, and plane waves that fade out around 390 eV. r²SCAN's energies are single points at those structures, on a 6×6×5 mesh (interpolated from a coarser one) with that cutoff at 450 eV and a search for lower electronic and magnetic states, and are extrapolated from a smearing of 0.1 eV to none. PBEsol, RPBE and optB86b-vdW gave single points on the coarse mesh, with spin only where r²SCAN has moments and with those structures stretched to each one's own lattice, and take r²SCAN's correction for the mesh.", "search": "As the barrier was high, each potential led a search of its own. In the one that is kept, the potential found 12 forms and tried 64 paths between them. Over both, r²SCAN made 42 relaxations, screened the saddles that could matter by single points, and made 40 climbing-image elastic bands, from bent starts. No saddle's vibrations were calculated. The search lets the guest push out a host atom that stays near, but adds no other defect to the ideal crystal. This is diffusion through the perfect lattice, while in a real film grain boundaries are often much faster.", "definitions": "The migration barrier is the highest saddle of the lowest path found on which the guest can travel without end, over the defect's lowest form. The highest saddle over the guest's own element is the solution energy plus the barrier. The guest comes from face-centred cubic Au. A relaxation volume is by how much the defect would swell the crystal at a fixed shape (which the bulk modulus also assumes), and directions are on the conventional cell's three axes.", "known_errors": "Interstitials' barriers in compounds haven't been checked against measurements. In tests, a final mesh 1.6 times as dense moved 9 barriers by 0.01 eV on average (0.4% of their size, and 0.03 eV at most), and 21 vacancies' formation energies by 0.03 eV on average (1.4% of their size, and 0.13 eV at most). Cells of twice the size moved 14 barriers by 0.09 eV on average (3.0% of their size, and 0.39 eV at most), and 12 vacancies' formation energies by 0.07 eV on average (2.3% of their size, and 0.29 eV at most). VASP in our DFT code's place moved 7 barriers by 0.01 eV on average (0.3% of their size, and 0.02 eV at most), and 4 vacancies' formation energies by 0.01 eV on average (0.3% of their size, and 0.02 eV at most). The search can miss a lower path or form. Of 53 routes that a test searched again, twice as hard and with other potentials, 4 ended with a saddle or a resting form over 0.1 eV lower, and 2 with one that much higher, by up to 23% of the barrier. ", "doubts": ["Some of these results are doubtful; see the notes after them."], "host": {"name": "Pd₂Si", "structure": "Fe₂P type", "space_group": "P-62m (189)", "r²SCAN lattice constants, Å": [6.468, 6.468, 3.505], "r²SCAN bulk modulus, GPa": 194, "supercell": "108 sites, at least 11.2 Å from their images", "formation energy, eV per atom": {"r²SCAN": -0.69, "PBEsol": -0.76, "RPBE": -0.66, "optB86b-vdW": -0.67}, "r²SCAN mean Bader charges, e": {"Pd": -0.38, "Si": 0.77}, "r²SCAN chemical potentials, in eV from the pure elements'": {"Pd-rich": {"Pd": 0.0, "Si": -2.08}, "Si-rich": {"Pd": -1.04, "Si": 0.0}}}, "values": {"migration barrier, eV": {"r²SCAN": 3.38, "PBEsol": 3.61, "RPBE": 3.07, "optB86b-vdW": 3.43}, "solution energy, eV": {"r²SCAN": 0.68, "PBEsol": 0.88, "RPBE": 0.62, "optB86b-vdW": 0.79}, "highest saddle over the guest's own element, eV": {"r²SCAN": 4.05, "PBEsol": 4.49, "RPBE": 3.69, "optB86b-vdW": 4.22}, "directions": "That barrier is for travel within the (0 0 1) plane or any equivalent.", "migration barrier in all three dimensions (an upper bound), eV": {"r²SCAN": 3.44, "PBEsol": 3.72, "RPBE": 3.18, "optB86b-vdW": 3.43}, "agreement": "r²SCAN, PBEsol, RPBE and optB86b-vdW put the migration barrier from 3.07 to 3.61 eV, a spread of 16% of r²SCAN's value."}, "rates": {"about": "Each is log₁₀ of a rate in s⁻¹, as ν exp(−E/kT) with that functional's energy. ν is 2.5 THz, the frequency in a sine-shaped well of the limiting hop's r²SCAN height, length and mass. That leaves out the entropy and the number of equivalent hops, which can add two or more decades, and an error of 0.1 eV is 0.75 decades at 400 °C.", "one interstitial's passages over the highest saddle": {"100 °C": {"r²SCAN": -33.2, "PBEsol": -36.4, "RPBE": -29.1, "optB86b-vdW": -33.9}, "400 °C": {"r²SCAN": -12.9, "PBEsol": -14.6, "RPBE": -10.6, "optB86b-vdW": -13.3}, "800 °C": {"r²SCAN": -3.5, "PBEsol": -4.6, "RPBE": -2.0, "optB86b-vdW": -3.7}}}, "the lowest form, in r²SCAN": {"form": "The guest lies off the sites, 1.75 Å from the nearest. Empty or shared sites: Si (1.8 Å from the guest), Si (1.8 Å from the guest). An atom of Si (2.5 Å from the guest) lies off the sites, 2.4 Å from an atom of Pd. An atom of Si (2.5 Å from the guest) lies off the sites, 2.4 Å from an atom of Pd.", "guest's nearest atoms' distances, Å": {"Si": [2.51, 2.51], "Pd": [2.63, 2.63, 2.63, 2.93, 2.93, 2.93, 2.93, 2.94, 2.94]}, "guest's Bader charge, e": -0.5, "guest's Bader volume, Å³": 18.1, "guest's moment, μB": 0.0, "relaxation volume, Å³": 21.1, "atoms around the guest (x y z from it, Å)": "Si -0.02 0.00 -2.51; Si -0.02 0.00 2.51; Pd 2.53 -0.70 0.00; Pd -1.87 -1.84 0.00; Pd -0.69 2.54 0.00; Pd 1.49 1.78 -1.78; Pd 1.49 1.78 1.78; Pd 0.78 -2.19 -1.78; Pd 0.78 -2.19 1.78; Pd -2.31 0.41 -1.78; Pd -2.31 0.41 1.78"}, "the highest saddle, in r²SCAN": {"on a hop in which": "the guest moves 2.96 Å, an atom of Pd moves 2.48 Å and an atom of Pd moves 1.81 Å", "guest's nearest atoms' distances, Å": {"Si": [2.43, 2.59], "Pd": [2.57, 2.58, 2.7, 2.76, 2.76, 2.78]}, "guest's Bader charge, e": -0.46, "guest's Bader volume, Å³": 18.8, "guest's moment, μB": 0.0, "relaxation volume, Å³": 35.6, "atoms around the guest (x y z from it, Å)": "Si 0.51 0.38 2.34; Pd -1.55 1.82 -0.95; Pd -0.53 -2.34 -0.95; Si 0.22 0.02 -2.58; Pd 2.51 0.54 -0.85; Pd -1.05 -1.23 2.24; Pd 1.73 -1.83 1.14; Pd 1.08 2.33 1.07; Pd -2.13 -0.43 -2.51; Pd -1.45 1.65 2.71"}, "path": {"about": "Energies here are r²SCAN's with the quicker settings, over form A, which is the lowest with the final ones. These hops can be repeated without end, and each round advances the guest by 3.23 Å along [1 0 0] on average.", "forms": {"A": {"energy, eV": 0.0, "form": "The guest lies off the sites, 1.75 Å from the nearest. Empty or shared sites: Si (1.8 Å from the guest), Si (1.8 Å from the guest). An atom of Si (2.5 Å from the guest) lies off the sites, 2.4 Å from an atom of Pd. An atom of Si (2.5 Å from the guest) lies off the sites, 2.4 Å from an atom of Pd."}, "B": {"energy, eV": 0.8, "form": "The guest is on a site of Pd, 0.17 Å from its centre. An atom of Pd (4.6 Å from the guest) lies off the sites, 2.39 Å from an atom of Si."}, "C": {"energy, eV": 0.73, "form": "The guest is on a site of Pd, 0.09 Å from its centre. Empty or shared site: Si (2.3 Å from the guest). An atom of Si (2.5 Å from the guest) lies off the sites, 2.38 Å from an atom of Pd. An atom of Pd (2.9 Å from the guest) lies off the sites, 2.41 Å from an atom of Si."}}, "hops": [{"from": "A", "to": "B", "in which": "the guest moves 2.96 Å, an atom of Pd moves 2.48 Å and an atom of Pd moves 1.81 Å", "top, eV": 3.42}, {"from": "B", "to": "C", "in which": "an atom of Pd moves 1.33 Å and an atom of Pd moves 1.33 Å", "top, eV": 0.96}, {"from": "C", "to": "C", "in which": "an atom of Pd moves 1.39 Å and an atom of Pd moves 1.39 Å", "top, eV": 0.94}, {"from": "C", "to": "B", "in which": "an atom of Pd moves 1.33 Å and an atom of Pd moves 1.33 Å", "top, eV": 0.96}, {"from": "B", "to": "A", "in which": "the guest moves 2.96 Å, an atom of Pd moves 2.48 Å and an atom of Pd moves 1.81 Å", "top, eV": 3.42}]}, "notes_on_the_results": {"doubts": ["With the highest saddle the whole cell distorts (its far half by 0.14 Å), so that energy may depend much on the cell's size."]}, "run_times": ["r²SCAN relaxation of the perfect supercell, in our DFT code (108 atoms): 83 s on 16 vCPUs (AMD EPYC).", "r²SCAN single points at the full cutoff, on the fine mesh with a search for lower electronic states, and on the coarse mesh, in our DFT code, 4 runs (108 to 109 atoms): 28 to 39 s each on one H100.", "single points in PBEsol, RPBE, optB86b-vdW, in our DFT code, 2 runs (108 to 109 atoms): 11 to 20 s each on one H100.", "relaxations of a reference crystal or molecule in each functional, in our DFT code, 8 runs (1 to 9 atoms): 6 to 83 s each on 8 vCPUs (AMD EPYC, Intel Xeon).", "a search for forms and paths with the learned potential PET-OMat-S 1.0, which only proposes structures, 2 runs (109 atoms): 1,025 to 2,046 s each on 8 vCPUs (AMD EPYC).", "a stretch of the search for the lowest path, which is many r²SCAN relaxations and elastic bands, in our DFT code, 2 runs (109 atoms): 407 to 783 s each on one H100.", "a search for forms and paths with the learned potential PET-MAD-S 1.6, which only proposes structures (109 atoms): 2,390 s on 8 vCPUs (AMD EPYC)."]}